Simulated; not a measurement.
{"formula": "CeCm5N6", "space_group": "C2/m", "property": "magnetic ground state among collinear orders", "method": {"name": "r²SCAN", "program": "dft", "known_error": "On compounds of Ce, Yb and the actinides in our tests, it told rightly whether a magnet has a net moment or is an antiferromagnet in 29 of 41, and gave moments to 30 of 43 that have no magnetic order."}, "notes": ["The moments are spins alone, and a site's is that within a sphere whose radius is about 0.4 of its atom's shortest bond.", "A label such as Cm1 counts that element's sites, in the structure's order.", "The values with spin–orbit coupling rest on a further run, with no atom moved and the spins started along c. All the others leave it out.", "Nearly all the compounds of Cm from which the hull is built are copies of like elements' compounds, so a missing competing phase is likelier than usual.", "r²SCAN leaves the 4f electron of trivalent Ce at the Fermi level, which can make an insulator a metal. A partly filled 4f shell has several states in r²SCAN, and a calculation can end in one that is up to 0.1 eV per atom above the lowest.", "r²SCAN can choose the wrong magnetic order in a metal."], "caution": "Some of these results are doubtful; see the notes after them.", "structure": {"cell": {"a": 6.161, "b": 10.67, "c": 6.171, "beta": 109.43}, "sites": [["Ce", "2a", 0, 0, 0], ["Cm", "2d", 0, 0.5, 0.5], ["Cm", "4g", 0, 0.3335, 0], ["Cm", "4h", 0, 0.167, 0.5], ["N", "4i", 0.2452, 0, 0.7535], ["N", "8j", 0.2461, 0.1637, 0.2471]], "relaxed_in": "r²SCAN", "starting_structure": "a guess, made by putting other elements into another crystal's structure, with its cell estimated from like compounds, by learned potentials and a fit to DFT's volumes"}, "values": {"magnetic_order": "antiferromagnetic", "kind_of_order_is_decided_in_this_method": true, "net_moment_μB_per_formula_unit": 0.0, "site_moments_μB": {"Ce": [0.21, -0.21], "Cm1": [6.49, -6.49], "Cm2": [6.48, -6.48], "Cm3": [6.49, -6.49], "N1": [0.14, -0.14, 0.02, -0.02], "N2": [0.14, -0.14, 0.02, -0.02]}, "with_spin_orbit": {"sizes_of_spin_moments_μB": {"Ce": 0.19, "Cm": 6.29}}, "without_it_on_the_same_k_points": {"sizes_of_spin_moments_μB": {"Ce": 0.2, "Cm": 6.49}}, "list_of_orders": [{"order": "the ground state's order (spins opposed in none of the Cm2–Cm2 pairs at 3.56 Å, half of the Cm1–Cm2 pairs at 3.56 Å, half of the Cm2–Cm3 pairs at 5.04 Å and half of the Cm1–Cm2 pairs at 5.04 Å)", "energy_meV_per_magnetic_atom": -4.9}, {"order": "spins opposed in 1/3 of the Cm2–Cm2 pairs at 3.56 Å, none of the Cm1–Cm2 pairs at 3.56 Å, half of the Cm2–Cm3 pairs at 5.04 Å and half of the Cm1–Cm2 pairs at 5.04 Å (no moment on Ce)", "energy_meV_per_magnetic_atom": -1.6}, {"order": "spins opposed in 2/3 of the Cm2–Cm2 pairs at 3.56 Å, none of the Cm1–Cm2 pairs at 3.56 Å, none of the Cm2–Cm3 pairs at 5.04 Å and all of the Cm1–Cm2 pairs at 5.04 Å", "energy_meV_per_magnetic_atom": -0.7}, {"order": "parallel spins (0.4 μB on Ce)", "energy_meV_per_magnetic_atom": 0}, {"order": "spins opposed in 2/3 of the Cm2–Cm2 pairs at 3.56 Å, none of the Cm1–Cm2 pairs at 3.56 Å, all of the Cm2–Cm3 pairs at 5.04 Å and all of the Cm1–Cm2 pairs at 5.04 Å (0.1 μB on Ce)", "energy_meV_per_magnetic_atom": 21}]}, "ground_state": {"method": "r²SCAN", "program": "dft", "energy_above_hull_meV_per_atom": 0}, "notes_on_the_results": {"notes": ["By their coarse meshes of k-points, the list's energies can be several meV off.", "Spins are opposed in half of the Cm1–Cm2 pairs at 3.56 Å and in half of the Cm2–Cm3 pairs at 3.56 Å. The spins form (001) layers 2.9 Å apart, two up and two down. The pairs of Cm spins that N bridges at over 140° are Cm–N–Cm at 5.03 Å (178°), half opposed.", "This is the lowest state found from 44 collinear starts. The list's distances and energies, per Cm, are from rougher runs with fewer k-points, on the structure relaxed from parallel spins. With the two compared states relaxed and with the full k-points, this state lies 5.4 meV per Cm below parallel spins. The list leaves out further states, from +5.6 up."]}}